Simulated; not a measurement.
{"series": "Core-level shifts of the host's atoms around a guest on a site of Te next to an interstitial H in zinc-blende CdTe", "what_changes": "the guest and the charge, and with them at times the shape or the kind of site", "about": "These values are gathered from the members' own records, and the series may have further members that aren't given here. A pair of members is compared in the methods that have both. The methods disagree on it if two put it in opposite orders, each by more than any stated margin, and it's otherwise too close to tell if one is within that margin. Signs are counted likewise. A percentage is null where the mean size is within the margin. Agreement between methods doesn't show that they're right.", "quantities": [{"quantity": "the Cd 3d shift of the defect's own Cd, or else of the one whose bonds it changes most, or if our count of bonds finds none, of the one within 5.5 Å that has the largest initial-state shift, against its own site in the perfect crystal (or, if it's on none, the mean of the sites), in eV", "methods_and_checks": ["Each is a ΔSCF shift in VASP, with a whole core hole, on r²SCAN's structure in a cell of 216 sites, and is positive for a higher binding energy. A small v is a vacancy. This method missed its lab check: r²SCAN's shifts of hosts' atoms were a mean 56% off those measured for the same bonds at surfaces, at interfaces and in films, mostly too large at charged defects and too small at neutral ones, and its shifts of guests were 89% off. That of Si–H in silicon had the wrong sign, and no metal's line was checked."], "members": [{"member": "As_Te–H_i(0)", "note": "The Cd is on or near a site of its own, 2.6 Å from the nearest part of the defect, and has 1 As at 2.62 Å and 3 Te at 2.86 to 2.87 Å. Another Cd's initial-state shift in r²SCAN is the other way, +0.37 eV against this one's -0.17.", "r²SCAN": -0.19, "HSE06": -0.19, "PBEsol": -0.16}, {"member": "Cl_Te–H_i(0)", "note": "The Cd is on or near a site of its own, 1.9 Å from the nearest part of the defect, and has 1 H at 1.87 Å, 3 Te at 2.84 to 2.97 Å and 1 Cl at 3.50 Å.", "r²SCAN": -0.04, "HSE06": -0.01, "PBEsol": -0.03}, {"member": "P_Te–H_i(0)", "note": "The Cd is on or near a site of its own, 2.5 Å from the nearest part of the defect, and has 1 P at 2.54 Å and 3 Te at 2.87 Å. Another Cd's initial-state shift in r²SCAN is the other way, +0.41 eV against this one's -0.17.", "r²SCAN": -0.18, "HSE06": -0.18, "PBEsol": -0.15}], "agreement": {"margin": 0.1, "all methods": {"on_each_member's_sign": {"agree": 2, "disagree": 0, "too_close_to_tell": 1}, "on_each_pair's_order": {"agree": 2, "disagree": 0, "too_close_to_tell": 1}}, "HSE06 against r²SCAN": {"on_each_member's_sign": {"agree": 2, "disagree": 0, "too_close_to_tell": 1}, "on_each_pair's_order": {"agree": 2, "disagree": 0, "too_close_to_tell": 1}, "mean_difference": 0.01, "mean_absolute_difference_as_percent_of_the_mean_size": 7.3, "mean_absolute_difference_in_changes_between_members_as_percent_of_their_mean_size": null}, "PBEsol against r²SCAN": {"on_each_member's_sign": {"agree": 2, "disagree": 0, "too_close_to_tell": 1}, "on_each_pair's_order": {"agree": 2, "disagree": 0, "too_close_to_tell": 1}, "mean_difference": 0.0233, "mean_absolute_difference_as_percent_of_the_mean_size": 17.1, "mean_absolute_difference_in_changes_between_members_as_percent_of_their_mean_size": null}}}, {"quantity": "the Te 3d shift of the defect's own Te, or else of the one whose bonds it changes most, or if our count of bonds finds none, of the one within 5.5 Å that has the largest initial-state shift, against its own site in the perfect crystal (or, if it's on none, the mean of the sites), in eV", "methods_and_checks": ["Each is a ΔSCF shift in VASP, with a whole core hole, on r²SCAN's structure in a cell of 216 sites, and is positive for a higher binding energy. A small v is a vacancy. This method missed its lab check: r²SCAN's shifts of hosts' atoms were a mean 56% off those measured for the same bonds at surfaces, at interfaces and in films, mostly too large at charged defects and too small at neutral ones, and its shifts of guests were 89% off. That of Si–H in silicon had the wrong sign, and no metal's line was checked."], "members": [{"member": "As_Te–H_i(0)", "note": "The Te is on or near a site of its own, 3.8 Å from the nearest part of the defect, and has 4 Cd at 2.78 to 2.86 Å. It was chosen for its initial-state shift.", "r²SCAN": 0.13, "HSE06": 0.14, "PBEsol": 0.12}, {"member": "Cl_Te–H_i(0)", "note": "The Te is on or near a site of its own, 4.6 Å from the nearest part of the defect, and has 4 Cd at 2.84 to 2.86 Å. It was chosen for its initial-state shift.", "r²SCAN": 0.09, "HSE06": 0.09, "PBEsol": 0.07}, {"member": "P_Te–H_i(0)", "note": "The Te is on or near a site of its own, 3.9 Å from the nearest part of the defect, and has 4 Cd at 2.77 to 2.87 Å. It was chosen for its initial-state shift.", "r²SCAN": 0.15, "HSE06": 0.15, "PBEsol": 0.13}], "agreement": {"margin": 0.1, "all methods": {"on_each_member's_sign": {"agree": 2, "disagree": 0, "too_close_to_tell": 1}, "on_each_pair's_order": {"agree": 0, "disagree": 0, "too_close_to_tell": 3}}, "HSE06 against r²SCAN": {"on_each_member's_sign": {"agree": 2, "disagree": 0, "too_close_to_tell": 1}, "on_each_pair's_order": {"agree": 0, "disagree": 0, "too_close_to_tell": 3}, "mean_difference": 0.00333, "mean_absolute_difference_as_percent_of_the_mean_size": 2.7, "mean_absolute_difference_in_changes_between_members_as_percent_of_their_mean_size": null}, "PBEsol against r²SCAN": {"on_each_member's_sign": {"agree": 2, "disagree": 0, "too_close_to_tell": 1}, "on_each_pair's_order": {"agree": 0, "disagree": 0, "too_close_to_tell": 3}, "mean_difference": -0.0167, "mean_absolute_difference_as_percent_of_the_mean_size": 13.5, "mean_absolute_difference_in_changes_between_members_as_percent_of_their_mean_size": null}}}]}